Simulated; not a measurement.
{"material": "R-3 ZnGeO₃(0001) on F-43m CuI(111)A", "family": "junctions of semiconductors and insulators", "design": {"substrate": "CuI", "film": "ZnGeO3", "fit": 1}, "method": "One abrupt interface between two stoichiometric slabs in vacuum, at 0 K, with the film strained to the substrate. Indices are on the axes of each space group's standard setting. Each crystal was relaxed beforehand in r²SCAN+rVV10 in VASP. The learned potential PET-MAD ranked its faces and endings, and with D3 chose the arrangement, and but for magnetic metals and some other magnets set the film's thinning and inner displacements and each slab's far face, which DFT holds as they are. r²SCAN+rVV10 in our DFT code (PAW, 480 eV, dipole correction) relaxed up to 6 Å on each side of the interface, and the same atoms of each slab alone, for up to three pairs of endings. The values are those of the pair with the highest work of separation less the cost of its two cuts, which is the potential's less what the bare slabs gain in DFT. Band edges are those of the unstrained bulk crystals in HSE06, plus any spin–orbit shift from r²SCAN in VASP, lined up by the atoms' potentials in each slab's middle, and followed to the interface along any field there.", "check_against_measurements": {"summary": "The valence offsets were compared with published measurements on 103 pairs, whatever face was measured, and the conduction offsets on 40, many of them derived from measured gaps. They were 0.91 and 0.93 eV off (root mean square). Half of the valence offsets were within 0.38 eV, but 19 missed by over 1 eV, and the worst by 3.9 eV. Sorted afterwards, those with a face that is said to be made neutral by a partly filled plane, or with a warning of a field, did no better than predicting no change, and those with a gap of over 6 eV were about 1.2 eV off. The work and the dipole are unchecked. About a fifth of the library was added after this comparison: most of its magnets, ordered alloys and semimetals, every crystal of over 24 atoms, and those with Pr, Nd or a noble gas.", "properties": {"valence offset": {"bar": "missed, with a mean error in a change of 0.92 eV, against a bar of 0.35 and 1.76 for predicting no change", "least_change_taken_as_resolved": "0.95 eV"}, "conduction offset": {"bar": "missed, with a mean error in a change of 0.70 eV, against a bar of 0.35 and 1.42 for predicting no change", "least_change_taken_as_resolved": "0.95 eV"}}}, "known_limit": "Our DFT code often warns that a k-mesh, which is shifted off Γ, lacks the crystal's symmetry. For 107 bulk crystals with that warning, the HSE06 gaps were within 0.1 eV of VASP's. Its effect on the slabs is untested.", "warnings": ["Nothing tests how far the two crystals would react in time, or whether this interface could be grown. Other faces, endings or oxygen contents can give very different values."], "caution": "Some of these results are doubtful; see the notes after them.", "substrate": {"formula": "CuI", "space_group": "F-43m", "lattice_lengths_A": [5.985, 5.985, 5.985], "face": "(111)A", "cells_in_the_ending": 4, "outer_planes_before_relaxing": "Cu₃, I₄ at 0.9 Å", "on_the_relaxed_bare_face": "each element's outermost atom lies at a depth of 0.0 Å for I and 0.7 Å for Cu", "hse06_gap_eV": 2.56, "r2scan_rvv10_gap_without_spin_orbit_coupling_eV": 1.67, "spin_orbit_coupling_included": true, "bare_ionisation_energy_eV": 5.44, "bare_electron_affinity_eV": 2.89}, "film": {"formula": "ZnGeO3", "space_group": "R-3", "lattice_lengths_A": [4.965, 4.965, 13.788], "face": "(0001)", "cells_in_the_ending": 1, "outer_planes_before_relaxing": "Zn, O₃ at 0.8 Å, Ge₂ at 1.8 Å, O₃ at 2.9 Å", "on_the_relaxed_bare_face": "each element's outermost atom lies at a depth of 0.0 Å for Zn, 0.3 Å for O and 1.3 Å for Ge", "note": "The lattice lengths are the unstrained crystal's, and the bare levels the strained film's.", "hse06_gap_eV": 4.46, "r2scan_rvv10_gap_without_spin_orbit_coupling_eV": 3.2, "spin_orbit_coupling_included": true, "bare_ionisation_energy_eV": 7.51, "bare_electron_affinity_eV": 3.05}, "fit": "3 cells of ZnGeO₃(0001) on 4 of CuI(111)A, with [01-10] along [10-1], in 62.0 Å² and 176 atoms; the film is strained by −1.6% and −1.6% in the plane and +1.3% along its normal", "values": {"valence_offset_eV": -2.62, "conduction_offset_eV": -0.72, "work_of_separation_J_per_m2": 0.62, "shortest_distance_across_A": 2.13, "interface_dipole_eV": -0.56, "alignment": "staggered (type II), with the lower conduction edge in ZnGeO₃ and the higher valence edge in CuI"}, "standard_errors": {}, "definitions": {"valence_offset_eV": "The film's valence edge less the substrate's.", "conduction_offset_eV": "The film's conduction edge less the substrate's.", "work_of_separation_J_per_m2": "The energy to part the interface into two relaxed slabs, with the film still strained.", "shortest_distance_across_A": "The shortest distance between an atom of the substrate and one of the film.", "interface_dipole_eV": "How far joining raises the film's levels against the substrate's, from where a common vacuum level puts them."}, "search": ["the learned potential PET-MAD, with D3's dispersion, relaxed 32 placings of 2 pairs of endings, and has a work of separation of 0.59 J/m² for this one", "CuI(111)A is made neutral by a partly filled outer plane, and ends, before relaxing and in 4 cells of its face, in Cu₃, I₄ at 0.9 Å", "ZnGeO₃ ends, before relaxing and in one cell of its face, in Zn, O₃ at 0.8 Å, Ge₂ at 1.8 Å, O₃ at 2.9 Å"], "other_endings": ["in the same DFT with CuI ending in I, Cu₄ at 2.6 Å, which ranks 0.62 J/m² behind: valence offset +0.81 eV, conduction offset +2.72 eV, dipole +0.64 eV and work of separation 0.18 J/m², with a bare ionisation energy of 7.69 eV for CuI and Zn–I nearest across (its joined cell's furthest atom, of Cu, moved 1.86 Å; less sure, for states deep in a bare slab's gap, a rearranged joined cell and a rearranged bare slab)"], "bonding": "shortest distance across 2.13 Å (O–Cu, the film's atom first); contacts within 1.17 times their covalent radii and 0.7 Å of both atoms' shortest: O–Cu 4.8 per nm² at 2.13–2.14 Å, Zn–Cu 4.8 per nm² at 2.70–2.71 Å, Zn–I 1.6 per nm² at 2.71 Å", "structure": {"cell_A": [[8.464, 0.0, 0.0], [-4.232, 7.33, 0.0], [0.0, 0.0, 53.76]], "symbols": "Cu I I I I Cu Cu Cu Cu I I I I Cu Cu Cu Cu I I I I Cu Cu Cu Cu I I I I Cu Cu Cu Cu I I I I Cu Cu Cu Cu I I I I Cu Cu Cu Cu I I I I Cu Cu Cu Zn O O O Ge Ge O O O Zn Zn O O O Ge Ge O O O Zn Zn O O O Ge Ge O O O Zn Zn O O O Ge Ge O O O Zn Zn O O O Ge Ge O O O Zn Zn O O O Ge Ge O O O Zn Zn O O O Ge Ge O O O Zn Zn O O O Ge Ge O O O Zn Zn O O O Ge Ge O O O Zn Zn O O O Ge Ge O O O Zn Zn O O O Ge Ge O O O Zn Zn O O O Ge Ge O O O Zn", "substrate_atoms": 56, "positions_from_the_learned_potential_A": [[0.01, 4.88, 7.72], [2.17, 6.13, 6.75], [4.24, 2.44, 6.78], [-2.16, 6.13, 6.75], [0.01, 2.39, 6.74], [0.01, 0.0, 7.78], [6.34, 3.64, 7.66], [4.24, 0.01, 7.65], [2.15, 3.65, 7.66], [8.46, 0.0, 10.34], [6.34, 3.66, 10.29], [4.23, 0.01, 10.29], [2.12, 3.66, 10.29], [2.12, 1.22, 11.14], [-0.0, 4.89, 11.14], [6.35, 1.22, 11.14], [4.23, 4.89, 11.14], [2.12, 1.22, 13.73], [-0.0, 4.89, 13.73], [6.35, 1.22, 13.73], [4.23, 4.89, 13.73], [4.23, 2.44, 14.59], [2.12, 6.11, 14.59], [0.0, 2.44, 14.59], [-2.12, 6.11, 14.59], [4.23, 2.44, 17.18], [2.12, 6.11, 17.18], [0.0, 2.44, 17.18], [-2.12, 6.11, 17.18], [-2.12, 3.67, 18.05], [4.23, 7.33, 18.05], [2.12, 3.67, 18.05], [-0.0, 7.33, 18.05], [-2.12, 3.67, 20.64], [4.23, 7.33, 20.64], [2.12, 3.67, 20.64], [-0.0, 7.33, 20.64], [0.0, 4.89, 21.5], [2.12, 1.22, 21.5], [4.23, 4.89, 21.5], [6.35, 1.22, 21.5], [-0.0, 4.88, 24.09], [2.08, 1.2, 24.08], [4.23, 4.91, 24.08], [6.37, 1.2, 24.08], [2.1, 6.09, 25.02], [4.23, 2.43, 24.77], [-2.1, 6.09, 25.02], [-0.01, 2.46, 25.02], [2.18, 6.11, 27.56], [4.22, 2.42, 27.4], [-2.16, 6.14, 27.56], [-0.03, 2.38, 27.56], [-2.06, 3.72, 28.53], [0.02, 7.2, 28.52], [2.0, 3.68, 28.52], [4.21, 2.4, 47.02], [4.18, 4.24, 46.7], [1.58, 3.95, 46.7], [2.63, 6.35, 46.7], [5.62, 4.85, 45.73], [2.8, 4.85, 45.57], [4.25, 5.51, 44.57], [-1.59, 5.7, 44.57], [5.73, 3.34, 44.57], [4.21, 2.4, 43.71], [5.62, 4.85, 42.86], [1.33, 4.21, 42.03], [2.98, 6.44, 42.03], [4.09, 3.89, 42.03], [2.8, 4.85, 41.1], [4.21, 2.4, 40.82], [1.45, 5.49, 39.89], [4.03, 5.69, 39.89], [2.92, 3.36, 39.89], [5.62, 4.85, 39.08], [2.8, 4.85, 38.19], [-1.5, 4.21, 37.38], [4.39, 4.0, 37.38], [-2.97, 6.33, 37.38], [4.21, 7.29, 36.45], [5.62, 4.85, 36.17], [-1.37, 5.49, 35.24], [5.44, 3.25, 35.24], [4.33, 5.8, 35.24], [2.79, 4.85, 34.45], [4.21, 2.4, 33.6], [4.18, 4.16, 32.66], [1.59, 3.97, 32.72], [2.68, 6.35, 32.74], [5.63, 4.87, 31.72], [2.81, 4.86, 31.57], [4.24, 5.48, 30.58], [-1.58, 5.72, 30.65], [5.82, 3.35, 30.5], [4.21, 7.29, 29.98], [4.21, 7.29, 47.02], [-0.05, 1.8, 46.7], [5.81, 1.51, 46.7], [-1.6, 3.91, 46.7], [1.39, 2.4, 45.73], [7.03, 2.4, 45.57], [0.02, 3.06, 44.57], [2.64, 3.26, 44.57], [1.5, 0.89, 44.57], [4.21, 7.29, 43.71], [1.39, 2.4, 42.86], [5.56, 1.76, 42.03], [-1.25, 4.0, 42.03], [-0.14, 1.45, 42.03], [7.03, 2.4, 41.1], [4.21, 7.29, 40.82], [5.68, 3.04, 39.89], [-0.2, 3.25, 39.89], [7.15, 0.92, 39.89], [1.39, 2.4, 39.08], [7.03, 2.4, 38.19], [2.74, 1.76, 37.38], [0.16, 1.56, 37.38], [1.27, 3.89, 37.38], [-0.02, 4.85, 36.45], [1.39, 2.4, 36.17], [2.86, 3.04, 35.24], [1.21, 0.81, 35.24], [0.1, 3.36, 35.24], [7.04, 2.41, 34.45], [4.21, 7.29, 33.57], [-0.07, 1.75, 32.74], [5.74, 1.56, 32.66], [-1.58, 3.9, 32.72], [1.37, 2.4, 31.72], [7.04, 2.39, 31.57], [0.0, 3.07, 30.65], [2.58, 3.33, 30.49], [1.53, 0.89, 30.58], [-0.02, 4.85, 29.93], [-0.02, 4.85, 47.02], [-0.05, 6.68, 46.7], [-2.65, 6.39, 46.7], [2.63, 1.46, 46.7], [1.39, 7.29, 45.73], [-1.43, 7.29, 45.57], [4.25, 0.62, 44.57], [6.87, 0.81, 44.57], [1.5, 5.78, 44.57], [-0.02, 4.85, 43.71], [1.39, 7.29, 42.86], [-2.91, 6.65, 42.03], [2.98, 1.56, 42.03], [-0.14, 6.33, 42.03], [-1.43, 7.29, 41.1], [-0.02, 4.85, 40.82], [1.45, 0.6, 39.89], [4.03, 0.81, 39.89], [-1.31, 5.8, 39.89], [1.39, 7.29, 39.08], [-1.43, 7.29, 38.19], [2.74, 6.65, 37.38], [0.16, 6.44, 37.38], [5.5, 1.45, 37.38], [4.21, 2.4, 36.45], [1.39, 7.29, 36.17], [7.09, 0.6, 35.24], [1.21, 5.69, 35.24], [4.33, 0.92, 35.24], [-1.43, 7.28, 34.45], [-0.02, 4.85, 33.52], [-0.07, 6.68, 32.72], [-2.68, 6.44, 32.74], [2.71, 1.5, 32.65], [1.4, 7.28, 31.72], [-1.45, 7.29, 31.57], [4.22, 0.54, 30.49], [6.86, 0.84, 30.58], [1.51, 5.76, 30.65], [4.21, 2.41, 30.16]], "relaxed_positions_A": [[0.01, 4.88, 7.72], [2.17, 6.13, 6.75], [4.24, 2.44, 6.78], [-2.16, 6.13, 6.75], [0.01, 2.39, 6.74], [0.01, 0.0, 7.78], [6.34, 3.64, 7.66], [4.24, 0.01, 7.65], [2.15, 3.65, 7.66], [8.46, 0.0, 10.34], [6.34, 3.66, 10.29], [4.23, 0.01, 10.29], [2.12, 3.66, 10.29], [2.12, 1.22, 11.14], [0.0, 4.89, 11.14], [6.35, 1.22, 11.14], [4.23, 4.89, 11.14], [2.12, 1.22, 13.73], [0.0, 4.89, 13.73], [6.35, 1.22, 13.73], [4.23, 4.89, 13.73], [4.23, 2.44, 14.59], [2.12, 6.11, 14.59], [0.0, 2.44, 14.59], [-2.12, 6.11, 14.59], [4.23, 2.44, 17.18], [2.12, 6.11, 17.18], [0.0, 2.44, 17.18], [-2.12, 6.11, 17.18], [-2.12, 3.67, 18.05], [4.23, 7.33, 18.05], [2.12, 3.67, 18.05], [0.0, 7.33, 18.05], [-2.12, 3.67, 20.64], [4.23, 7.33, 20.64], [2.12, 3.67, 20.64], [0.0, 7.33, 20.64], [0.0, 4.89, 21.5], [2.12, 1.22, 21.5], [4.23, 4.89, 21.5], [6.35, 1.22, 21.5], [-0.01, 4.89, 24.1], [2.07, 1.2, 24.09], [4.23, 4.92, 24.09], [6.37, 1.19, 24.09], [2.1, 6.08, 25.03], [4.23, 2.43, 24.7], [-2.1, 6.1, 25.03], [-0.01, 2.46, 25.02], [2.18, 6.1, 27.59], [4.22, 2.42, 27.4], [-2.18, 6.15, 27.59], [-0.04, 2.37, 27.58], [-2.04, 3.73, 28.49], [0.02, 7.18, 28.49], [1.99, 3.68, 28.49], [4.21, 2.41, 47.02], [4.18, 4.24, 46.71], [1.58, 3.95, 46.71], [2.63, 6.35, 46.71], [5.62, 4.85, 45.73], [2.8, 4.85, 45.58], [4.25, 5.51, 44.57], [-1.59, 5.7, 44.57], [5.73, 3.34, 44.57], [4.21, 2.41, 43.71], [5.62, 4.85, 42.87], [1.33, 4.21, 42.04], [2.98, 6.44, 42.03], [4.09, 3.89, 42.04], [2.8, 4.85, 41.11], [4.21, 2.41, 40.83], [1.45, 5.49, 39.9], [4.03, 5.7, 39.9], [2.92, 3.36, 39.9], [5.62, 4.85, 39.08], [2.8, 4.85, 38.2], [-1.5, 4.21, 37.38], [4.39, 4.0, 37.38], [-2.96, 6.34, 37.38], [4.21, 7.29, 36.45], [5.62, 4.85, 36.17], [-1.37, 5.49, 35.24], [5.44, 3.25, 35.24], [4.33, 5.8, 35.24], [2.79, 4.85, 34.44], [4.21, 2.41, 33.57], [4.18, 4.17, 32.66], [1.59, 3.98, 32.73], [2.68, 6.35, 32.75], [5.63, 4.87, 31.72], [2.81, 4.87, 31.57], [4.24, 5.5, 30.6], [-1.57, 5.71, 30.66], [5.82, 3.35, 30.5], [4.21, 7.29, 29.9], [4.21, 7.29, 47.02], [-0.05, 1.8, 46.71], [5.81, 1.51, 46.71], [-1.6, 3.91, 46.71], [1.39, 2.41, 45.73], [7.03, 2.41, 45.58], [0.02, 3.07, 44.57], [2.64, 3.26, 44.57], [1.5, 0.89, 44.57], [4.21, 7.29, 43.71], [1.39, 2.41, 42.87], [5.56, 1.76, 42.04], [-1.25, 4.0, 42.03], [-0.14, 1.45, 42.04], [7.03, 2.41, 41.11], [4.21, 7.29, 40.83], [5.68, 3.05, 39.9], [-0.2, 3.25, 39.9], [7.15, 0.92, 39.9], [1.39, 2.41, 39.08], [7.03, 2.41, 38.2], [2.74, 1.76, 37.38], [0.16, 1.56, 37.38], [1.27, 3.89, 37.38], [-0.02, 4.85, 36.45], [1.39, 2.41, 36.17], [2.86, 3.05, 35.24], [1.21, 0.81, 35.24], [0.1, 3.36, 35.24], [7.04, 2.41, 34.44], [4.21, 7.29, 33.54], [-0.07, 1.76, 32.75], [5.75, 1.56, 32.66], [-1.59, 3.89, 32.73], [1.37, 2.41, 31.72], [7.04, 2.4, 31.57], [0.01, 3.08, 30.66], [2.59, 3.33, 30.5], [1.52, 0.89, 30.6], [-0.02, 4.85, 29.88], [-0.02, 4.85, 47.02], [-0.05, 6.69, 46.71], [-2.65, 6.4, 46.71], [2.63, 1.47, 46.71], [1.39, 7.29, 45.73], [-1.43, 7.29, 45.58], [4.25, 0.62, 44.57], [6.87, 0.82, 44.57], [1.5, 5.78, 44.57], [-0.02, 4.85, 43.71], [1.39, 7.29, 42.87], [-2.91, 6.65, 42.04], [2.98, 1.56, 42.03], [-0.14, 6.34, 42.04], [-1.43, 7.29, 41.11], [-0.02, 4.85, 40.83], [1.45, 0.6, 39.9], [4.03, 0.81, 39.9], [-1.31, 5.8, 39.9], [1.39, 7.29, 39.08], [-1.43, 7.29, 38.2], [2.74, 6.65, 37.38], [0.16, 6.44, 37.38], [5.5, 1.45, 37.38], [4.21, 2.41, 36.45], [1.39, 7.29, 36.17], [7.09, 0.6, 35.24], [1.21, 5.7, 35.24], [4.33, 0.92, 35.24], [-1.43, 7.28, 34.44], [-0.02, 4.85, 33.49], [-0.07, 6.69, 32.73], [-2.67, 6.44, 32.75], [2.71, 1.5, 32.66], [1.4, 7.28, 31.72], [-1.45, 7.29, 31.57], [4.22, 0.54, 30.5], [6.88, 0.83, 30.6], [1.49, 5.76, 30.66], [4.21, 2.41, 30.1]], "largest_force_eV_per_A": 0.075}, "notes_on_the_results": {"warnings": ["CuI's bare levels, and so the dipole, are those of its partly filled plane, and may be far from a real surface's. So may the line-up, where the crystals hardly bond.", "Alone, the slab of CuI has rearranged, moving an atom of Cu by 1.8 Å. Its bare levels are that slab's, and the work is measured against it."]}, "run_times": ["structure search with the learned potential PET-MAD and D3 (176 atoms): 580 s on 16 vCPUs (AMD EPYC).", "r²SCAN+rVV10 potentials and edges of a bulk crystal in our DFT code, 2 runs (2 to 10 atoms): 5 to 13 s each on 16 vCPUs (AMD EPYC, Intel Xeon).", "HSE06 band edges of a bulk crystal in our DFT code, 2 runs (2 to 10 atoms): 7 to 26 s each on 16 vCPUs (AMD EPYC, Intel Xeon).", "r²SCAN+rVV10 relaxation of a slab in our DFT code, 5 runs (56 to 176 atoms): 25 to 733 s each on 16 vCPUs (AMD EPYC, Intel Xeon).", "r²SCAN+rVV10 single point of a slab in our DFT code, 4 runs (56 to 176 atoms): 81 to 493 s each on 16 vCPUs (AMD EPYC).", "r²SCAN+rVV10 single point of a slab in our DFT code (176 atoms): 627 s on 60 vCPUs (Intel Xeon)."]}